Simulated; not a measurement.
{"subject": "Diffusion of Cl in place of Ru, with one Ru vacancy, along the Σ5 (210)[001] symmetric tilt boundary of RuAl (CsCl type)", "series": ["Vacancies, alone or with a guest, diffusing along the Σ5 (210)[001] symmetric tilt boundary of RuAl (CsCl type), in which the moving element changes", "Diffusion of Cl in place of Ru, with one Ru vacancy, along grain boundaries of RuAl (CsCl type), in which the boundary changes"], "method": "Plane-wave PAW r²SCAN, at a cutoff of 450 eV, with no spin–orbit coupling, zero-point energy, tunnelling or entropy. The periodic cell has 204 sites and one defect, 8.9 Å from its images. Its size is fixed, as are the atoms at its second boundary, 11.6 Å away. The perfect crystal's cell has 128 sites, and meshes that are about as dense. The perfect crystal's lowest form was also relaxed in r²SCAN in a cell of 432 sites. That changes its lowest energy by -0.16 eV in r²SCAN, and the segregation energies count from there. PBEsol and RPBE take r²SCAN's change. The perfect crystal's barriers are still the smaller cell's. A learned potential proposed the defect's forms and the hops between them, some of several atoms at once, within about 4.5 Å of the boundary. An optimiser of ours then relaxed on r²SCAN's forces the forms that might be lowest, and the forms and saddles of the lowest routes, aiming at 0.03 eV/Å, on 3 k-points and with a Gaussian smearing of 0.25 eV. Those runs had no spin. It passed by those of the host's hops that the potential, corrected by the case's DFT results, put about 0.3 eV or more under their route's top. Hops in which atoms pass from site to site in a ring round the cell, or that take an antisite about half its width from the rest of the defect, were left out. Each relaxed hop was traced from end to end, in steps that move no atom by more than about 1 Å, so a short one may have no points but its ends and its top. No frequencies were calculated. Each energy is a single point on 20 k-points, with a search for lower electronic states, extrapolated from a smearing of 0.15 eV. There the program solves a few k-points and interpolates to the rest, and the search's trials take a coarser mesh. The other methods are such single points on r²SCAN's deciding structures, on 20 k-points, scaled to their own volume of RuAl: PBEsol (390 eV, lengths × 0.9975) and RPBE (390 eV, lengths × 1.0131). Lengths, charges and moments are r²SCAN's. A route is a chain of hops that carries Cl on without end, at least partly along the named direction, and its migration barrier is its highest point over that defect's lowest form. A guest and its vacancy or extra atom travel together, within about half the cell's width, so routes on which they part are left out. Of the host's atoms only Ru was sent from site to site, so forms and routes with antisites weren't sought, though any that turned up count. They could raise or lower the barrier. Each migration barrier counts from the lowest state in its own cell, so where the boundary binds the mover it can have a higher one than the crystal and still carry more.", "known_errors": "In random cases without a gap, a second search, twice as hard and on another potential, changed the easiest direction's value by 0.03 eV on average (2% of the mean value), and by over 0.1 eV in 4 of 32, and the other direction's by 0.02 eV on average (1% of the mean value), and by over 0.1 eV in 3 of 32. In tests, mostly of metals' grain boundaries, a new search in a cell of about twice the area changed the easiest direction's value by 0.15 eV on average (8% of the mean value), and by over 0.1 eV in 7 of 12, and the other direction's by 0.13 eV on average (6% of the mean value), and by over 0.1 eV in 3 of 11. One ordered boundary or interface at 0 K isn't a real one, which is more disordered and has many routes. ", "lab_check": "Too few measurements could be compared to pass or fail our migration barriers in conducting compounds. The mean error of r²SCAN was 1.56 eV for 3 loosely measured activation energies of guests in films of TiN (205% of their size, with all of ours too high). Such measurements disagree widely, and a film may have open gaps between its grains.", "clean_boundary": {"method": "r²SCAN", "crystal": "CsCl type", "sigma": 5, "disorientation_deg": 36.87, "energy_J_m2": 1.198, "excess_volume_A": 0.22, "work_of_separation_J_m2": 3.83, "roomiest_hole_radius_A": 2.08, "roomiest_hole_radius_in_the_bulk_A": 1.67, "repeat_in_coincidence_cells": 2, "found_by": "A search of 1,671 trials on interatomic potentials, ranked by the learned PET-MAD, varied the grains' slide, the boundary's number of atoms and its repeat, at the crystal's composition. r²SCAN relaxed the lowest candidates, and this is the lowest of those that ended soundly, or the simplest that ties with it."}, "doubts": ["Some of these results are doubtful; see the notes after them."], "in_the_perfect_crystal": [{"defect": "Cl in place of Ru, with one Ru vacancy", "searched": {"PET-MAD": {"starts": 20, "forms": 4, "paths": 20}, "r²SCAN": {"forms": 3, "paths": 2, "further_tops_looked_at": 4}}, "forms": [{"form": "A", "Cl": {"neighbours_A": {"Al": [2.37, 2.54, 2.73, 2.73, 2.88, 2.89, 3.05], "Ru": [2.57, 2.59]}, "next_atom_beyond_those_A": 3.19, "Voronoi_volume_A3": 15.6, "from_the_nearest_Ru_site_A": 0.54, "Bader_charge_e": -0.94, "moment_muB": 0.02}, "emptiest_Ru_site_before_it_was_emptied": {"neighbours_A": {"Al": [2.58, 2.58, 2.58, 2.58, 2.58, 2.58, 2.58, 2.58], "Ru": [2.98, 2.98, 2.98, 2.98, 2.98, 2.98]}, "next_atom_beyond_those_A": 4.22, "Voronoi_volume_A3": 13.3}, "nearest_atom_to_that_site_now_A": 2.58, "Cl_to_that_A": 2.86, "over_the_lowest_form_eV": {"r²SCAN": 0.0}}, {"form": "B", "Cl": {"neighbours_A": {"Al": [2.41, 2.47, 2.79, 2.79, 2.83, 2.83], "Ru": [2.56, 2.57, 2.98]}, "next_atom_beyond_those_A": 3.1, "Voronoi_volume_A3": 15.0, "from_the_nearest_Ru_site_A": 0.54, "Bader_charge_e": -0.9}, "emptiest_Ru_site_before_it_was_emptied": {"neighbours_A": {"Al": [2.58, 2.58, 2.58, 2.58, 2.58, 2.58, 2.58, 2.58], "Ru": [2.98, 2.98, 2.98, 2.98, 2.98, 2.98]}, "next_atom_beyond_those_A": 4.22, "Voronoi_volume_A3": 13.3}, "nearest_atom_to_that_site_now_A": 2.5, "Cl_to_that_A": 4.76, "over_the_lowest_form_eV": {"r²SCAN": 0.45}}], "main_hops": [{"hop": 1, "between_forms": ["A", "A"], "atoms_that_move_A": [["Cl", 2.64]], "Cl_at_the_top": {"neighbours_A": {"Al": [2.37, 2.38, 2.38, 2.38]}, "next_atom_beyond_those_A": 3.34, "Voronoi_volume_A3": 18.3, "Bader_charge_e": -1.06}, "top_over_its_two_ends_eV": {"r²SCAN": [0.54, 0.54]}, "top_over_the_lowest_form_eV": {"r²SCAN": 0.54}}, {"hop": 2, "between_forms": ["B", "A"], "atoms_that_move_A": [["Ru", 2.97], ["Cl", 0.98]], "Cl_at_the_top": {"neighbours_A": {"Al": [2.38, 2.51, 2.73, 2.79, 2.84, 2.84], "Ru": [2.51, 2.62, 2.85]}, "next_atom_beyond_those_A": 3.1, "Voronoi_volume_A3": 15.1, "Bader_charge_e": -0.91}, "top_over_its_two_ends_eV": {"r²SCAN": [1.84, 2.29]}, "top_over_the_lowest_form_eV": {"r²SCAN": 2.29}}], "lowest_route_in_any_direction": {"hops_in_a_repeat": 6, "repeat_A": 2.98, "highest_hop": 2, "migration_barrier_eV": {"r²SCAN": 2.29, "PBEsol": 2.36, "RPBE": 2.15}}}], "at_the_boundary": [{"defect": "Cl in place of Ru, with one Ru vacancy", "searched": {"PET-MAD": {"starts": 205, "forms": 231, "paths": 860}, "r²SCAN": {"forms": 35, "paths": 20, "further_tops_looked_at": 7}}, "forms": [{"form": "A", "Cl": {"height_A": 1.16, "neighbours_A": {"Ru": [2.3, 2.33, 2.38], "Al": [2.67, 2.71, 2.72]}, "next_atom_beyond_those_A": 3.07, "Voronoi_volume_A3": 16.5, "from_the_nearest_Ru_site_A": 0.56}, "emptiest_Ru_site_before_it_was_emptied": {"height_A": 1.61, "neighbours_A": {"Al": [2.46, 2.46, 2.56, 2.56, 2.62, 2.62], "Ru": [2.61, 2.61, 2.85, 2.87, 2.98, 2.98]}, "next_atom_beyond_those_A": 3.25, "Voronoi_volume_A3": 13.2}, "nearest_atom_to_that_site_now_A": 2.13, "Cl_to_that_A": 2.13, "over_the_lowest_form_eV": {"r²SCAN": 0.0}}, {"form": "B", "Cl": {"height_A": 0.58, "neighbours_A": {"Ru": [2.31, 2.39, 2.44], "Al": [2.57, 2.57]}, "next_atom_beyond_those_A": 3.24, "Voronoi_volume_A3": 17.1, "from_the_nearest_Ru_site_A": 1.51}, "emptiest_Ru_site_before_it_was_emptied": {"height_A": 0.77, "neighbours_A": {"Al": [2.43, 2.78, 2.79, 3.12], "Ru": [2.56, 2.56, 2.61, 2.61, 2.94, 2.94, 2.98, 2.98]}, "next_atom_beyond_those_A": 3.57, "Voronoi_volume_A3": 15.0}, "nearest_atom_to_that_site_now_A": 1.51, "Cl_to_that_A": 1.51, "over_the_lowest_form_eV": {"r²SCAN": 0.03}}, {"form": "C", "Cl": {"height_A": 0.8, "neighbours_A": {"Ru": [2.42, 2.42, 2.44, 2.45], "Al": [2.48, 2.63]}, "next_atom_beyond_those_A": 3.22, "Voronoi_volume_A3": 15.3, "from_the_nearest_Ru_site_A": 0.8}, "emptiest_Ru_site_before_it_was_emptied": {"height_A": 4.01, "neighbours_A": {"Al": [2.56, 2.56, 2.61, 2.61, 2.62, 2.62, 2.69, 2.69], "Ru": [2.88, 2.9, 2.98, 2.98, 3.08, 3.11]}, "next_atom_beyond_those_A": 4.15, "Voronoi_volume_A3": 13.7}, "nearest_atom_to_that_site_now_A": 2.09, "Cl_to_that_A": 4.3, "over_the_lowest_form_eV": {"r²SCAN": 0.99}}, {"form": "D", "Cl": {"height_A": 3.28, "neighbours_A": {"Al": [2.32, 2.58, 2.64, 2.75, 2.76, 2.88, 2.99, 3.02], "Ru": [2.48, 2.64]}, "next_atom_beyond_those_A": 3.35, "Voronoi_volume_A3": 15.1, "from_the_nearest_Ru_site_A": 0.58}, "emptiest_Ru_site_before_it_was_emptied": {"height_A": 2.83, "neighbours_A": {"Al": [2.47, 2.47, 2.54, 2.54, 2.6, 2.6, 2.61, 2.61]}, "next_atom_beyond_those_A": 2.93, "Voronoi_volume_A3": 13.0}, "nearest_atom_to_that_site_now_A": 2.28, "Cl_to_that_A": 2.72, "over_the_lowest_form_eV": {"r²SCAN": 1.65}}, {"form": "E", "Cl": {"height_A": 0.19, "neighbours_A": {"Ru": [2.3, 2.37], "Al": [2.35, 2.5]}, "next_atom_beyond_those_A": 2.76, "Voronoi_volume_A3": 15.5, "from_the_nearest_Ru_site_A": 0.88}, "emptiest_Ru_site_before_it_was_emptied": {"height_A": 4.01, "neighbours_A": {"Al": [2.56, 2.56, 2.61, 2.61, 2.62, 2.62, 2.69, 2.69], "Ru": [2.88, 2.9, 2.98, 2.98, 3.08, 3.11]}, "next_atom_beyond_those_A": 4.15, "Voronoi_volume_A3": 13.7}, "nearest_atom_to_that_site_now_A": 2.22, "Cl_to_that_A": 4.48, "over_the_lowest_form_eV": {"r²SCAN": 1.76}}, {"form": "F", "Cl": {"height_A": 3.36, "neighbours_A": {"Al": [2.32, 2.61, 2.65, 2.7, 2.82, 2.95, 3.0, 3.07], "Ru": [2.46, 2.53, 2.57]}, "next_atom_beyond_those_A": 3.4, "Voronoi_volume_A3": 14.1, "from_the_nearest_Ru_site_A": 0.67}, "emptiest_Ru_site_before_it_was_emptied": {"height_A": 4.12, "neighbours_A": {"Al": [2.57, 2.57, 2.57, 2.57, 2.59, 2.59, 2.61, 2.61], "Ru": [2.87, 2.93, 2.98, 2.98, 3.03, 3.04]}, "next_atom_beyond_those_A": 4.14, "Voronoi_volume_A3": 13.2}, "nearest_atom_to_that_site_now_A": 2.47, "Cl_to_that_A": 3.67, "over_the_lowest_form_eV": {"r²SCAN": 2.8}}], "main_hops": [{"hop": 1, "between_forms": ["B", "A"], "atoms_that_move_A": [["Ru", 2.77], ["Ru", 2.66], ["Cl", 1.81]], "Cl_at_the_top": {"height_A": 0.68, "neighbours_A": {"Ru": [2.25, 2.39, 2.41, 2.41]}, "next_atom_beyond_those_A": 2.72, "Voronoi_volume_A3": 15.7, "moment_muB": 0.0}, "top_over_its_two_ends_eV": {"r²SCAN": [1.83, 1.87]}, "top_over_the_lowest_form_eV": {"r²SCAN": 1.87}}, {"hop": 2, "between_forms": ["C", "E"], "atoms_that_move_A": [["Ru", 3.01], ["Cl", 1.62]], "Cl_at_the_top": {"height_A": 0.79, "neighbours_A": {"Ru": [2.19, 2.21, 2.23, 2.3]}, "next_atom_beyond_those_A": 2.82, "Voronoi_volume_A3": 13.8}, "top_over_its_two_ends_eV": {"r²SCAN": [3.0, 2.22]}, "top_over_the_lowest_form_eV": {"r²SCAN": 3.98}}, {"hop": 3, "between_forms": ["F", "D"], "atoms_that_move_A": [["Ru", 2.84]], "Ru_at_the_top": {"height_A": 3.33, "neighbours_A": {"Cl": [2.39], "Al": [2.42, 2.44, 2.47, 2.49]}, "next_atom_beyond_those_A": 3.04, "Voronoi_volume_A3": 17.2}, "top_over_its_two_ends_eV": {"r²SCAN": [1.52, 2.67]}, "top_over_the_lowest_form_eV": {"r²SCAN": 4.32}}], "lowest_route_along_[001]": {"highest_hop": 1, "migration_barrier_eV": {"r²SCAN": 1.87, "PBEsol": 1.9, "RPBE": 1.73}}, "lowest_route_along_[1-20]": {"hops_in_a_repeat": 33, "repeat_A": {"[001]": 2.98, "[1-20]": 13.34}, "highest_hop": 3, "migration_barrier_eV": {"r²SCAN": 4.32, "PBEsol": 4.18, "RPBE": 3.87}}}], "result": {"in the perfect crystal": {"migration_barrier_eV": {"r²SCAN": 2.29, "PBEsol": 2.36, "RPBE": 2.15}}, "along [001]": {"migration_barrier_eV": {"r²SCAN": 1.87, "PBEsol": 1.9, "RPBE": 1.73}}, "along [1-20]": {"migration_barrier_eV": {"r²SCAN": 4.32, "PBEsol": 4.18, "RPBE": 3.87}}, "segregation_energy_eV_negative_if_bound": {"r²SCAN": -1.76, "PBEsol": -1.82, "RPBE": -1.57}, "easiest_top_over_the_lowest_state_in_the_perfect_crystal_eV": {"r²SCAN": 0.11, "PBEsol": 0.08, "RPBE": 0.16}, "easiest_direction_less_the_perfect_crystal_eV": {"r²SCAN": -0.42, "PBEsol": -0.46, "RPBE": -0.42}, "agreement": "The methods agree on the sign. In r²SCAN, PBEsol and RPBE the migration barrier is lower along the boundary. They span 0.04 eV, or 9% of the largest.", "with_the_segregation_energy_counted": {"about": "That difference plus the segregation energy is the change in the activation energy of the flux that this defect carries, while it's dilute and in equilibrium with the perfect crystal. A strongly bound one soon fills its sites, and then gains less. Another defect may carry more.", "easiest_direction_less_the_perfect_crystal_eV": {"r²SCAN": -2.18, "PBEsol": -2.28, "RPBE": -1.99}, "agreement": "The methods agree on the sign. In r²SCAN, PBEsol and RPBE that flux has a lower activation energy along the boundary. They span 0.29 eV, or 13% of the largest."}, "log10_rates": {"about": "The common logarithm of (kT/h) exp(−E/kT), per second, with that migration barrier as E. The prefactor is assumed, and entropies and correlation are left out, so it may be off by a few powers of ten. It's for a defect that is already there.", "at_100_C": {"easiest direction": {"r²SCAN": -12.4, "PBEsol": -12.8, "RPBE": -10.5, "spread": 2.3}, "perfect crystal": {"r²SCAN": -18.0, "PBEsol": -19.0, "RPBE": -16.1, "spread": 2.9}}, "at_400_C": {"easiest direction": {"r²SCAN": -0.9, "PBEsol": -1.1, "RPBE": 0.2, "spread": 1.3}, "perfect crystal": {"r²SCAN": -4.0, "PBEsol": -4.5, "RPBE": -2.9, "spread": 1.6}}}}, "structures": {"of": "Cl in place of Ru, with one Ru vacancy, at the boundary, relaxed in r²SCAN", "cell_A": [[8.9491, 0.0, 0.0], [0.0, 13.3405, 0.0], [0.0, 0.0, 23.1187]], "boundary_at_z_A": 11.56, "symbols": "Al Al Al Al Al Al Al Al Al Al Al Al Al Al Al Al Al Al Ru Ru Ru Ru Ru Ru Ru Ru Ru Ru Ru Ru Ru Ru Ru Ru Ru Ru Al Al Al Al Al Al Al Al Al Al Al Al Al Al Al Al Al Al Al Al Al Al Al Al Al Al Al Al Al Al Al Al Al Al Al Al Al Al Al Al Al Al Al Al Al Al Al Al Al Al Al Al Al Al Al Al Al Al Al Al Al Al Al Al Al Al Al Al Al Al Al Al Al Al Al Al Al Al Al Al Al Al Al Al Ru Ru Ru Ru Ru Ru Ru Ru Ru Ru Ru Ru Ru Ru Ru Ru Ru Ru Ru Ru Ru Ru Ru Ru Ru Ru Ru Ru Ru Ru Ru Ru Ru Ru Ru Ru Ru Ru Ru Ru Ru Ru Ru Ru Ru Ru Ru Ru Ru Ru Ru Ru Ru Ru Ru Ru Ru Ru Ru Ru Ru Ru Ru Ru Ru Ru Ru Ru Ru Ru Ru Ru Ru Ru Ru Ru Ru Ru Ru Ru Ru Ru Cl", "lowest_form_A": [[1.49, 8.79, 0.24], [1.49, 2.02, 0.32], [1.49, 5.8, 1.63], [1.49, 12.46, 1.63], [1.49, 3.63, 21.25], [1.49, 12.79, 22.15], [4.47, 8.79, 0.24], [4.47, 2.02, 0.32], [4.47, 5.8, 1.63], [4.47, 12.46, 1.63], [4.47, 3.63, 21.25], [4.47, 12.79, 22.15], [7.46, 8.79, 0.24], [7.46, 2.02, 0.32], [7.46, 5.8, 1.63], [7.46, 12.46, 1.63], [7.46, 3.63, 21.25], [7.46, 12.79, 22.15], [0.0, 10.87, 0.19], [0.0, 4.01, 0.53], [0.0, 7.88, 1.98], [0.0, 8.16, 21.51], [0.0, 1.5, 21.61], [1.49, 6.19, 22.34], [2.98, 10.87, 0.19], [2.98, 4.01, 0.53], [2.98, 7.88, 1.98], [2.98, 8.16, 21.51], [2.98, 1.5, 21.61], [4.47, 6.19, 22.34], [5.97, 10.87, 0.19], [5.97, 4.01, 0.53], [5.97, 7.88, 1.98], [5.97, 8.16, 21.51], [5.97, 1.5, 21.61], [7.46, 6.19, 22.34], [1.49, 3.22, 2.72], [1.49, 9.85, 2.74], [1.48, 7.2, 4.07], [1.49, 0.49, 4.1], [1.5, 4.47, 5.44], [1.49, 11.11, 5.52], [1.5, 1.8, 6.7], [1.49, 8.49, 6.77], [1.5, 5.77, 7.93], [1.48, 12.48, 8.04], [1.49, 3.1, 9.46], [1.48, 9.81, 9.63], [1.49, 0.55, 10.6], [1.45, 4.46, 11.82], [1.5, 11.32, 11.88], [1.48, 7.5, 13.01], [1.5, 0.87, 13.2], [1.49, 10.11, 14.24], [1.5, 3.47, 14.32], [1.5, 6.13, 15.6], [1.49, 12.85, 15.66], [1.5, 8.87, 16.99], [1.5, 2.23, 17.08], [1.49, 11.52, 18.25], [1.49, 4.84, 18.25], [1.49, 7.52, 19.52], [1.49, 0.86, 19.6], [1.49, 10.25, 21.02], [4.47, 3.22, 2.72], [4.47, 9.85, 2.76], [4.48, 7.2, 4.07], [4.47, 0.49, 4.1], [4.47, 4.46, 5.45], [4.47, 11.11, 5.52], [4.47, 1.82, 6.7], [4.43, 8.49, 6.74], [4.43, 5.83, 7.97], [4.47, 12.48, 8.03], [4.43, 3.05, 9.45], [4.46, 9.71, 9.69], [4.48, 0.56, 10.59], [4.47, 4.5, 11.81], [4.49, 11.32, 11.89], [4.45, 7.55, 13.18], [4.49, 0.89, 13.19], [4.47, 10.11, 14.26], [4.5, 3.49, 14.3], [4.49, 6.14, 15.59], [4.48, 12.84, 15.66], [4.46, 8.87, 16.98], [4.48, 2.23, 17.08], [4.47, 11.52, 18.25], [4.48, 4.85, 18.25], [4.48, 7.52, 19.52], [4.47, 0.86, 19.6], [4.48, 10.25, 21.01], [7.46, 3.23, 2.72], [7.46, 9.85, 2.76], [7.46, 7.2, 4.08], [7.46, 0.49, 4.1], [7.45, 4.47, 5.45], [7.46, 11.11, 5.52], [7.45, 1.81, 6.7], [7.48, 8.5, 6.72], [7.51, 5.8, 8.06], [7.46, 12.49, 8.04], [7.49, 3.08, 9.46], [7.44, 9.75, 9.69], [7.44, 0.56, 10.58], [7.58, 4.6, 11.68], [7.43, 11.35, 11.89], [7.5, 7.56, 13.17], [7.45, 0.86, 13.19], [7.47, 10.11, 14.26], [7.44, 3.47, 14.23], [7.46, 6.15, 15.6], [7.46, 12.84, 15.66], [7.47, 8.87, 16.98], [7.46, 2.23, 17.08], [7.46, 11.52, 18.25], [7.46, 4.85, 18.26], [7.46, 7.52, 19.52], [7.46, 0.86, 19.6], [7.46, 10.25, 21.01], [0.0, 1.18, 2.06], [0.0, 11.79, 3.46], [-0.0, 5.17, 3.47], [-0.0, 2.49, 4.71], [0.0, 9.16, 4.74], [-0.01, 6.5, 6.1], [-0.0, 13.13, 6.08], [0.01, 3.8, 7.44], [-0.02, 10.42, 7.54], [0.0, 1.19, 8.73], [-0.05, 7.83, 8.9], [-0.01, 11.87, 10.07], [-0.0, 2.42, 11.76], [-0.04, 9.39, 12.04], [-0.0, 5.44, 13.55], [0.0, 12.18, 13.61], [-0.0, 1.54, 15.03], [0.03, 8.16, 14.98], [0.01, 10.84, 16.25], [-0.01, 4.16, 16.27], [0.0, 6.83, 17.6], [0.0, 0.2, 17.64], [0.0, 9.54, 18.99], [0.0, 2.94, 19.11], [0.0, 12.17, 20.28], [0.0, 5.55, 20.36], [2.98, 1.17, 2.06], [2.98, 11.79, 3.46], [2.98, 5.18, 3.47], [2.98, 2.49, 4.71], [2.97, 9.16, 4.74], [2.98, 6.51, 6.06], [2.98, 13.13, 6.08], [2.97, 3.79, 7.44], [2.99, 10.41, 7.55], [2.98, 1.15, 8.72], [2.95, 7.78, 8.96], [2.99, 5.16, 10.01], [3.0, 11.86, 10.06], [4.69, 7.09, 10.84], [2.98, 2.44, 11.73], [3.01, 9.35, 12.03], [2.99, 5.44, 13.53], [2.99, 12.17, 13.62], [2.99, 1.54, 15.03], [2.96, 8.16, 14.98], [2.98, 10.84, 16.25], [2.99, 4.17, 16.28], [2.99, 6.83, 17.6], [2.98, 0.2, 17.64], [2.98, 9.54, 18.99], [2.98, 2.94, 19.11], [2.98, 12.17, 20.28], [2.98, 5.55, 20.36], [5.97, 1.17, 2.06], [5.96, 11.79, 3.46], [5.97, 5.18, 3.47], [5.97, 2.49, 4.71], [5.96, 9.16, 4.75], [5.97, 6.51, 6.1], [5.96, 13.13, 6.08], [5.97, 3.81, 7.44], [5.96, 10.39, 7.56], [5.96, 1.17, 8.72], [5.96, 7.78, 8.78], [5.92, 5.07, 9.91], [5.96, 11.85, 10.04], [7.28, 7.08, 10.82], [6.0, 2.5, 11.74], [5.98, 9.31, 12.05], [5.99, 5.5, 13.45], [5.96, 12.16, 13.63], [5.97, 1.54, 15.02], [5.97, 8.17, 15.0], [5.97, 10.84, 16.26], [5.98, 4.18, 16.26], [5.97, 6.84, 17.6], [5.97, 0.2, 17.64], [5.97, 9.54, 18.98], [5.97, 2.94, 19.11], [5.97, 12.17, 20.28], [5.97, 5.55, 20.36], [1.35, 6.77, 10.4]], "top_of_the_easiest_route_A": [[1.49, 8.79, 0.24], [1.49, 2.02, 0.32], [1.49, 5.8, 1.63], [1.49, 12.46, 1.63], [1.49, 3.63, 21.25], [1.49, 12.79, 22.15], [4.47, 8.79, 0.24], [4.47, 2.02, 0.32], [4.47, 5.8, 1.63], [4.47, 12.46, 1.63], [4.47, 3.63, 21.25], [4.47, 12.79, 22.15], [7.46, 8.79, 0.24], [7.46, 2.02, 0.32], [7.46, 5.8, 1.63], [7.46, 12.46, 1.63], [7.46, 3.63, 21.25], [7.46, 12.79, 22.15], [0.0, 10.87, 0.19], [0.0, 4.01, 0.53], [0.0, 7.88, 1.98], [0.0, 8.16, 21.51], [0.0, 1.5, 21.61], [1.49, 6.19, 22.34], [2.98, 10.87, 0.19], [2.98, 4.01, 0.53], [2.98, 7.88, 1.98], [2.98, 8.16, 21.51], [2.98, 1.5, 21.61], [4.47, 6.19, 22.34], [5.97, 10.87, 0.19], [5.97, 4.01, 0.53], [5.97, 7.88, 1.98], [5.97, 8.16, 21.51], [5.97, 1.5, 21.61], [7.46, 6.19, 22.34], [1.49, 3.22, 2.72], [1.5, 9.86, 2.73], [1.5, 7.2, 4.06], [1.5, 0.49, 4.11], [1.51, 4.46, 5.44], [1.49, 11.13, 5.5], [1.51, 1.8, 6.7], [1.52, 8.52, 6.64], [1.48, 5.78, 7.97], [1.49, 12.5, 8.05], [1.51, 3.13, 9.48], [1.5, 9.8, 9.6], [1.5, 0.56, 10.6], [1.38, 4.59, 11.73], [1.48, 11.34, 11.9], [1.38, 7.49, 13.08], [1.5, 0.87, 13.21], [1.45, 10.11, 14.28], [1.44, 3.44, 14.26], [1.45, 6.13, 15.62], [1.48, 12.86, 15.68], [1.46, 8.87, 17.0], [1.47, 2.23, 17.09], [1.48, 11.52, 18.27], [1.48, 4.84, 18.25], [1.48, 7.51, 19.53], [1.49, 0.86, 19.6], [1.49, 10.25, 21.02], [4.48, 3.22, 2.71], [4.49, 9.87, 2.73], [4.49, 7.2, 4.06], [4.48, 0.49, 4.1], [4.49, 4.45, 5.45], [4.49, 11.12, 5.51], [4.48, 1.83, 6.71], [4.49, 8.5, 6.7], [4.49, 5.8, 7.94], [4.5, 12.48, 8.06], [4.45, 3.12, 9.48], [4.51, 9.78, 9.5], [4.48, 0.58, 10.61], [4.44, 4.56, 11.81], [4.45, 11.36, 11.91], [4.4, 7.44, 13.3], [4.46, 0.89, 13.21], [4.45, 10.12, 14.32], [4.48, 3.47, 14.28], [4.46, 6.13, 15.64], [4.46, 12.85, 15.68], [4.45, 8.86, 16.99], [4.46, 2.23, 17.1], [4.46, 11.52, 18.27], [4.47, 4.84, 18.25], [4.47, 7.51, 19.53], [4.47, 0.86, 19.6], [4.47, 10.25, 21.02], [7.46, 3.22, 2.72], [7.46, 9.86, 2.74], [7.47, 7.2, 4.06], [7.47, 0.49, 4.1], [7.46, 4.46, 5.44], [7.47, 11.12, 5.49], [7.45, 1.8, 6.71], [7.51, 8.49, 6.7], [7.52, 5.76, 8.01], [7.46, 12.51, 8.06], [7.45, 3.11, 9.47], [7.46, 9.71, 9.7], [7.45, 0.58, 10.6], [7.56, 4.55, 11.71], [7.48, 11.4, 11.92], [7.44, 7.52, 13.07], [7.42, 0.87, 13.21], [7.47, 10.14, 14.31], [7.44, 3.46, 14.25], [7.43, 6.14, 15.6], [7.44, 12.85, 15.68], [7.45, 8.88, 17.0], [7.45, 2.23, 17.09], [7.45, 11.52, 18.27], [7.45, 4.84, 18.25], [7.45, 7.52, 19.53], [7.45, 0.86, 19.6], [7.45, 10.25, 21.02], [0.0, 1.18, 2.06], [0.0, 11.8, 3.45], [0.01, 5.17, 3.46], [0.01, 2.49, 4.72], [0.01, 9.17, 4.71], [0.01, 6.5, 6.08], [0.01, 13.14, 6.09], [0.01, 3.78, 7.42], [-0.0, 10.43, 7.53], [0.01, 1.22, 8.75], [0.07, 7.83, 8.78], [-1.13, 6.92, 10.62], [-0.0, 11.86, 10.05], [-0.01, 2.43, 11.8], [-0.05, 9.38, 12.06], [-0.03, 5.45, 13.52], [0.0, 12.2, 13.65], [-0.02, 1.54, 15.04], [-0.04, 8.15, 14.99], [-0.01, 10.85, 16.28], [-0.02, 4.16, 16.27], [-0.02, 6.83, 17.61], [-0.01, 0.2, 17.66], [-0.01, 9.54, 19.0], [-0.01, 2.94, 19.12], [-0.0, 12.17, 20.29], [-0.0, 5.55, 20.36], [2.98, 1.17, 2.06], [2.99, 11.8, 3.46], [2.99, 5.17, 3.46], [2.99, 2.49, 4.71], [3.0, 9.18, 4.7], [3.0, 6.49, 6.03], [3.0, 13.14, 6.09], [2.98, 3.79, 7.44], [2.99, 10.44, 7.5], [2.99, 1.17, 8.74], [2.93, 7.76, 8.66], [2.96, 5.19, 9.96], [2.99, 11.84, 10.06], [2.96, 2.5, 11.78], [2.96, 9.4, 12.24], [2.92, 5.38, 13.6], [2.97, 12.17, 13.65], [2.97, 1.55, 15.05], [2.91, 8.14, 15.02], [2.96, 10.84, 16.29], [2.96, 4.16, 16.28], [2.97, 6.83, 17.62], [2.97, 0.21, 17.65], [2.98, 9.53, 18.99], [2.97, 2.94, 19.12], [2.98, 12.17, 20.29], [2.98, 5.55, 20.36], [5.97, 1.17, 2.06], [5.97, 11.8, 3.46], [5.97, 5.17, 3.46], [5.97, 2.49, 4.71], [5.98, 9.17, 4.72], [5.99, 6.5, 6.05], [5.97, 13.14, 6.08], [5.99, 3.8, 7.45], [6.02, 10.41, 7.52], [5.96, 1.18, 8.74], [6.06, 7.72, 8.7], [5.98, 5.17, 9.98], [5.97, 11.85, 10.09], [5.36, 7.54, 11.04], [5.96, 2.52, 11.78], [5.96, 9.45, 12.25], [5.95, 5.45, 13.5], [5.95, 12.19, 13.65], [5.95, 1.54, 15.05], [5.97, 8.17, 15.02], [5.95, 10.85, 16.28], [5.96, 4.16, 16.27], [5.96, 6.83, 17.61], [5.96, 0.21, 17.65], [5.95, 9.54, 18.99], [5.96, 2.95, 19.11], [5.96, 12.17, 20.29], [5.96, 5.55, 20.36], [2.97, 7.42, 10.88]]}, "notes_on_the_results": {"doubts": ["For Cl in place of Ru, with one Ru vacancy, at the boundary: its highest hop along [001] moves 3 atoms at once, by 7.2 Å in all, in a cell only 8.9 Å wide, so its barrier may depend on that width."]}, "run_times": ["search for forms and paths on the learned potential PET-MAD (203 atoms): 7,769 s on 16 vCPUs (Intel Xeon).", "r²SCAN relaxations of forms, paths and saddles in the DFT code, 15 runs (203 atoms): 12 to 143 s each on one H100.", "force constants on the learned potential PET-MAD, from which DFT's optimiser starts, 12 runs (203 atoms): 56 to 564 s each on 8 vCPUs (AMD EPYC, Intel Xeon).", "search for forms and paths on the learned potential PET-MAD, 14 runs (127 to 203 atoms): 4 to 1,386 s each on 8 vCPUs (AMD EPYC, Intel Xeon).", "r²SCAN single point, with a search for lower electronic states, in the DFT code, 14 runs (127 to 432 atoms): 32 to 194 s each on one H100.", "PBEsol stresses of the perfect crystal, for its lattice, in the DFT code (2 atoms): 5 s on 16 vCPUs (AMD EPYC).", "PBEsol single point, with a search for lower electronic states, in the DFT code, 6 runs (127 to 203 atoms): 20 to 40 s each on one H100.", "RPBE stresses of the perfect crystal, for its lattice, in the DFT code (2 atoms): 5 s on 16 vCPUs (AMD EPYC).", "RPBE single point, with a search for lower electronic states, in the DFT code, 4 runs (203 atoms): 23 to 28 s each on one H100.", "r²SCAN single point, with a search for lower electronic states, in the DFT code, 2 runs (128 to 204 atoms): 28 to 44 s each on one H200.", "PBEsol single point, with a search for lower electronic states, in the DFT code, 2 runs (127 to 204 atoms): 131 to 991 s each on 16 vCPUs (AMD EPYC, Intel Xeon).", "RPBE single point, with a search for lower electronic states, in the DFT code, 3 runs (127 to 204 atoms): 155 to 369 s each on 16 vCPUs (AMD EPYC, Intel Xeon).", "r²SCAN relaxations of forms, paths and saddles in the DFT code, 6 runs (127 atoms): 331 to 1,217 s each on 8 vCPUs (AMD EPYC, Intel Xeon).", "r²SCAN single point, with a search for lower electronic states, in the DFT code, 2 runs (127 atoms): 343 to 579 s each on 16 vCPUs (Intel Xeon).", "RPBE single point, with a search for lower electronic states, in the DFT code (128 atoms): 21 s on one H200.", "r²SCAN relaxation (127 atoms): 116 s on 8 vCPUs (Intel Xeon).", "r²SCAN relaxation (431 atoms): 17 s on one H100."]}